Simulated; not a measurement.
{"series": "Mo clusters on bare ZrN(100)", "what_changes": "the number of atoms", "about": "These values are gathered from the members' own records, and the series may have further members that aren't given here. A pair of members is compared in the methods that have both. The methods disagree on it if two put it in opposite orders, each by more than any stated margin, and it's otherwise too close to tell if one is within that margin. Signs are counted likewise. A percentage is null where the mean size is within the margin. Agreement between methods doesn't show that they're right.", "quantities": [{"quantity": "binding of the last atom, against a lone adatom, in eV", "methods_and_checks": ["Slab DFT in our DFT code, on the lowest flat and heaped clusters that a search with learned potentials and DFT found. Each semilocal method relaxed those, and any hybrid's or VASP's values are single points. A positive binding is a gain. One that breaks or much stretches a bond of the slab counts as reacted, and is used only where no other was found, or where most clusters react. A cluster is heaped if an atom sits on top of others, or stands over 1.2 Å above one and clearly further from the slab, so an upright one counts. Any other is called flat, and can be tilted, puckered or even three-dimensional. Either may be a saddle. This method missed our own marks against measurements. In r²SCAN+rVV10, dimers' binding on metals had a median error of 47% (0.09 eV; always guessing the measured median gives 34%), too strong in 6 of 14, with the right sign in 10 of 11 changes over 0.1 eV. Lone atoms' binding, nearly all on metals, had a median error of 26% (0.53 eV; always guessing the measured median gives 15%), too strong in 21 of 26, with the right sign in 48 of 62 changes over 0.1 eV. Whether the flat cluster of six is the lower gave the observed wetting in 50 of 59 pairs, and wrongly said 'wets' in 9 and 'does not wet' in 0, while guessing that metals alone are wetted gets 50. No nitride, silica or passivated face was among these. The search can miss a form's lowest cluster, and the slab, its mesh or a sheet's cell can be too small. A search of twice the effort from another seed, on 25 random pairs whose surface mostly stays intact, ended over 0.1 eV lower for 8 of 129 structures and as much higher for 1 (by at most 1.2 eV, or 11% of that one's binding against free atoms). It found 6 forms that the first hadn't, and missed 3. With a denser mesh (and a metal one layer thicker) or a wider sheet, the binding per atom of 12 clusters of four against free atoms moved by at most 0.09 eV (2%). Heaped less flat moved by at most 0.11 eV (10% of its mean size), but for one case whose new search missed the lowest heap, by 2.0 eV."], "members": [{"member": "2 atoms", "r²SCAN+rVV10": 1.59, "RPBE": 1.71, "PBEsol": 1.95}, {"member": "3 atoms", "r²SCAN+rVV10": 1.43, "RPBE": 1.38, "PBEsol": 1.61}, {"member": "4 atoms", "note": "Its own record lists doubts.", "r²SCAN+rVV10": 2.84, "RPBE": 2.68, "PBEsol": 3.03}, {"member": "5 atoms", "note": "Its own record lists doubts.", "r²SCAN+rVV10": 1.51, "RPBE": 1.79, "PBEsol": 1.75}, {"member": "6 atoms", "note": "Its own record lists doubts.", "r²SCAN+rVV10": 1.75, "RPBE": 2.12, "PBEsol": 2.08}], "agreement": {"margin": 0.05, "all methods": {"on_each_member's_sign": {"agree": 5, "disagree": 0}, "on_each_pair's_order": {"agree": 9, "disagree": 1}}, "RPBE against r²SCAN+rVV10": {"on_each_member's_sign": {"agree": 5, "disagree": 0}, "on_each_pair's_order": {"agree": 9, "disagree": 1}, "mean_difference": 0.112, "mean_absolute_difference_as_percent_of_the_mean_size": 10.7, "mean_absolute_difference_in_changes_between_members_as_percent_of_their_mean_size": 45.4}, "PBEsol against r²SCAN+rVV10": {"on_each_member's_sign": {"agree": 5, "disagree": 0}, "on_each_pair's_order": {"agree": 10, "disagree": 0}, "mean_difference": 0.26, "mean_absolute_difference_as_percent_of_the_mean_size": 14.3, "mean_absolute_difference_in_changes_between_members_as_percent_of_their_mean_size": 16.3}}}, {"quantity": "energy per atom over the bulk metal, in eV", "methods_and_checks": ["Slab DFT in our DFT code, on the lowest flat and heaped clusters that a search with learned potentials and DFT found. Each semilocal method relaxed those, and any hybrid's or VASP's values are single points. A positive binding is a gain. One that breaks or much stretches a bond of the slab counts as reacted, and is used only where no other was found, or where most clusters react. A cluster is heaped if an atom sits on top of others, or stands over 1.2 Å above one and clearly further from the slab, so an upright one counts. Any other is called flat, and can be tilted, puckered or even three-dimensional. Either may be a saddle. This method missed our own marks against measurements. In r²SCAN+rVV10, dimers' binding on metals had a median error of 47% (0.09 eV; always guessing the measured median gives 34%), too strong in 6 of 14, with the right sign in 10 of 11 changes over 0.1 eV. Lone atoms' binding, nearly all on metals, had a median error of 26% (0.53 eV; always guessing the measured median gives 15%), too strong in 21 of 26, with the right sign in 48 of 62 changes over 0.1 eV. Whether the flat cluster of six is the lower gave the observed wetting in 50 of 59 pairs, and wrongly said 'wets' in 9 and 'does not wet' in 0, while guessing that metals alone are wetted gets 50. No nitride, silica or passivated face was among these. The search can miss a form's lowest cluster, and the slab, its mesh or a sheet's cell can be too small. A search of twice the effort from another seed, on 25 random pairs whose surface mostly stays intact, ended over 0.1 eV lower for 8 of 129 structures and as much higher for 1 (by at most 1.2 eV, or 11% of that one's binding against free atoms). It found 6 forms that the first hadn't, and missed 3. With a denser mesh (and a metal one layer thicker) or a wider sheet, the binding per atom of 12 clusters of four against free atoms moved by at most 0.09 eV (2%). Heaped less flat moved by at most 0.11 eV (10% of its mean size), but for one case whose new search missed the lowest heap, by 2.0 eV."], "members": [{"member": "2 atoms", "r²SCAN+rVV10": 2.5, "RPBE": 2.38, "PBEsol": 2.52}, {"member": "3 atoms", "r²SCAN+rVV10": 2.29, "RPBE": 2.21, "PBEsol": 2.31}, {"member": "4 atoms", "note": "Its own record lists doubts.", "r²SCAN+rVV10": 1.83, "RPBE": 1.8, "PBEsol": 1.85}, {"member": "5 atoms", "note": "Its own record lists doubts.", "r²SCAN+rVV10": 1.82, "RPBE": 1.73, "PBEsol": 1.83}, {"member": "6 atoms", "note": "Its own record lists doubts.", "r²SCAN+rVV10": 1.78, "RPBE": 1.63, "PBEsol": 1.76}], "agreement": {"margin": 0.04, "all methods": {"on_each_member's_sign": {"agree": 5, "disagree": 0}, "on_each_pair's_order": {"agree": 8, "disagree": 0, "too_close_to_tell": 2}}, "RPBE against r²SCAN+rVV10": {"on_each_member's_sign": {"agree": 5, "disagree": 0}, "on_each_pair's_order": {"agree": 8, "disagree": 0, "too_close_to_tell": 2}, "mean_difference": -0.094, "mean_absolute_difference_as_percent_of_the_mean_size": 4.6, "mean_absolute_difference_in_changes_between_members_as_percent_of_their_mean_size": 14.7}, "PBEsol against r²SCAN+rVV10": {"on_each_member's_sign": {"agree": 5, "disagree": 0}, "on_each_pair's_order": {"agree": 8, "disagree": 0, "too_close_to_tell": 2}, "mean_difference": 0.01, "mean_absolute_difference_as_percent_of_the_mean_size": 0.9, "mean_absolute_difference_in_changes_between_members_as_percent_of_their_mean_size": 4.7}}}, {"quantity": "heaped less flat, for the whole cluster (positive if flat is lower), in eV", "methods_and_checks": ["Slab DFT in our DFT code, on the lowest flat and heaped clusters that a search with learned potentials and DFT found. Each semilocal method relaxed those, and any hybrid's or VASP's values are single points. A positive binding is a gain. One that breaks or much stretches a bond of the slab counts as reacted, and is used only where no other was found, or where most clusters react. A cluster is heaped if an atom sits on top of others, or stands over 1.2 Å above one and clearly further from the slab, so an upright one counts. Any other is called flat, and can be tilted, puckered or even three-dimensional. Either may be a saddle. This method missed our own marks against measurements. In r²SCAN+rVV10, dimers' binding on metals had a median error of 47% (0.09 eV; always guessing the measured median gives 34%), too strong in 6 of 14, with the right sign in 10 of 11 changes over 0.1 eV. Lone atoms' binding, nearly all on metals, had a median error of 26% (0.53 eV; always guessing the measured median gives 15%), too strong in 21 of 26, with the right sign in 48 of 62 changes over 0.1 eV. Whether the flat cluster of six is the lower gave the observed wetting in 50 of 59 pairs, and wrongly said 'wets' in 9 and 'does not wet' in 0, while guessing that metals alone are wetted gets 50. No nitride, silica or passivated face was among these. The search can miss a form's lowest cluster, and the slab, its mesh or a sheet's cell can be too small. A search of twice the effort from another seed, on 25 random pairs whose surface mostly stays intact, ended over 0.1 eV lower for 8 of 129 structures and as much higher for 1 (by at most 1.2 eV, or 11% of that one's binding against free atoms). It found 6 forms that the first hadn't, and missed 3. With a denser mesh (and a metal one layer thicker) or a wider sheet, the binding per atom of 12 clusters of four against free atoms moved by at most 0.09 eV (2%). Heaped less flat moved by at most 0.11 eV (10% of its mean size), but for one case whose new search missed the lowest heap, by 2.0 eV."], "members": [{"member": "4 atoms", "note": "Its own record lists doubts.", "r²SCAN+rVV10": 2.28, "RPBE": 1.75, "PBEsol": 2.68}, {"member": "5 atoms", "note": "Its own record lists doubts.", "r²SCAN+rVV10": -0.54, "RPBE": -0.7, "PBEsol": -0.52}, {"member": "6 atoms", "note": "Its own record lists doubts.", "r²SCAN+rVV10": -0.2, "RPBE": -0.78, "PBEsol": -0.32}], "agreement": {"margin": 0.05, "all methods": {"on_each_member's_sign": {"agree": 3, "disagree": 0}, "on_each_pair's_order": {"agree": 2, "disagree": 1}}, "RPBE against r²SCAN+rVV10": {"on_each_member's_sign": {"agree": 3, "disagree": 0}, "on_each_pair's_order": {"agree": 2, "disagree": 1}, "mean_difference": -0.423, "mean_absolute_difference_as_percent_of_the_mean_size": 42.1, "mean_absolute_difference_in_changes_between_members_as_percent_of_their_mean_size": 14.9}, "PBEsol against r²SCAN+rVV10": {"on_each_member's_sign": {"agree": 3, "disagree": 0}, "on_each_pair's_order": {"agree": 3, "disagree": 0}, "mean_difference": 0.1, "mean_absolute_difference_as_percent_of_the_mean_size": 17.9, "mean_absolute_difference_in_changes_between_members_as_percent_of_their_mean_size": 18.4}}}]}